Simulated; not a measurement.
{"formula": "Cs2Zr7CCl18", "space_group": "R-3", "property": "effective masses", "method": {"name": "r²SCAN+rVV10 without spin–orbit coupling or phonons, as the bare bands' conductivity masses, averaged over each edge's carriers at 300 K", "program": "The DFT code and BoltzTraP2 26.3.1"}, "notes": ["A carrier's mass is the harmonic mean over directions.", "The distance to the next band is the least at one k-point, among the states within 0.1 eV of the edge.", "The masses are averaged over magnetic domains.", "The moments are held in their order, which a real crystal may have lost at 300 K. Another order, even of nearly the same energy, can halve or double a heavy mass.", "The remaining notes are on the crystal's structure and ground state.", "Without a U, the gap in r²SCAN+rVV10 of a compound with moments on an open d shell can be several times too narrow.", "r²SCAN+rVV10 can choose the wrong magnetic order, or give one to a crystal that really has none."], "caution": "Some of these results are doubtful; see the notes after them.", "structure": {"cell": {"a": 9.517, "c": 26.273}, "sites": [["Cs", "6c", 0, 0, 0.2767], ["Zr", "3a", 0, 0, 0], ["Zr", "18f", 0.0491, 0.2134, 0.5493], ["C", "3b", 0, 0, 0.5], ["Cl", "18f", 0.0339, 0.2341, 0.9432], ["Cl", "18f", 0.0424, 0.242, 0.1674], ["Cl", "18f", 0.0541, 0.2394, 0.3884]], "relaxed_in": "r²SCAN+rVV10", "starting_structure": "a guess, made by putting other elements into another crystal's structure, and relaxing or resizing it with learned potentials"}, "values": {"electron_mass_mₑ": 22, "electron_masses_by_direction_mₑ": {"in the ab plane": 45, "along c": 11}, "electron_density_of_states_mass_mₑ": 7.3, "effective_density_of_conduction_states_at_300_K_per_cm3": 5e+20, "distance_to_the_next_conduction_band_of_its_spin_eV": 0.2, "hole_mass_mₑ": 17, "hole_masses_by_direction_mₑ": {"in the ab plane": 27, "along c": 9.4}, "hole_density_of_states_mass_mₑ": 7.6, "effective_density_of_valence_states_at_300_K_per_cm3": 5.3e+20, "distance_to_the_next_valence_band_of_its_spin_eV": 0.0}, "ground_state": {"method": "r²SCAN+rVV10", "program": "dft", "energy_above_hull_meV_per_atom": 1, "magnetic_order": "antiferromagnetic", "kind_of_order_is_decided_in_this_method": false}, "notes_on_the_results": {"notes": ["The gap of these bands, 0.28 eV, is well under HSE06's, 0.67, so their edges may be other states than the real ones, or have other shapes.", "The magnetic cell is twice as large as the crystal's primitive cell. That folds the bands, so the next band can be the same one, brought from another wavevector.", "The remaining notes are on the crystal's structure and ground state.", "In its magnetic order, a distortion strains the crystal by up to 0.3% and shifts atoms by up to 0.03 Å, which is averaged out in the structure that is given."], "on_the_method": {"known_error": "We have no test on magnets or on bands as narrow as its electrons' and holes', whose masses depend strongly on the functional, and whose real carriers often hop as small polarons."}}, "run_times": {"this_property": ["r²SCAN+rVV10 single point with band energies, 4 runs (56 atoms, 100 k-points, spin-polarised): from 8.2 min (bands at 26 k-points) to 33 min (bands at 320 k-points) on 16 vCPUs (Intel Xeon), summing to 80 min.", "BoltzTraP2, band interpolation and Boltzmann transport (56 atoms, 10 bands, 160 irreducible k-points): 2 s on 4 vCPUs (AMD EPYC).", "Together these used 21 vCPU-hours."]}}